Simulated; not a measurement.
{"material": "perovskite NdGaO₃, stress-free", "wanted": "its energy against competing phases", "series": ["perovskite NdMO₃, stress-free: M changes", "perovskite AGaO₃, stress-free: A changes"], "method": "Plane-wave PAW DFT in VASP 6.6.1 (a patched build, r10), at 0 K and without spin, in a neutral periodic cell, Nd₄Ga₄O₁₂. It has a cutoff of 600 eV, mostly the GW potentials, a correction for Pulay stress, and 16 k-points, moved a quarter of a step off Γ. The 4f shell of Nd is held in the core. The learned potential PET-MAD searched for distortions from 34 shaken starts, and PBEsol relaxed its lowest minimum. Each functional relaxed the atoms and the lattice itself, and went on downhill wherever a vibration at Γ was unstable, alone or with a strain, whose stiffness was taken from the learned potential. So only distortions with this cell's period were tried. Each other phase has its own search and relaxations, in a cell and on a k-mesh of its own. The ilmenite-type and 4H hexagonal cells had no test of their vibrations in DFT. HSE06's energies are for the r²SCAN+rVV10 structures, as PBEsol's on a fine k-mesh plus the hybrid's change from it on a coarse one.", "definitions": "A formula unit is that of the undoped host, NdGaO₃, with its share of any added or missing atoms. Energies have no zero-point or thermal part, and no surfaces. A cell's framework is the bonds of the cations on Ga's sites, up to 1.3 times each one's mean length. The cell counts as its phase while it keeps most of the ideal framework's bonds, gains few others, and keeps roughly its shape, so it may be tilted, distorted, or rebuilt around a dopant. Coordinations are Hoppe's effective ones.", "known_errors": ["These energies have no check against measurements for such oxides.", "In four cases, finer k-meshes moved these energies by up to 1.5 meV per formula unit (6% of that difference), and HSE06's by up to 4 meV (1% of that one).", "The learned potential slightly favours polar forms. Of the first 135 cells that were searched again from another seed, two ended lower, by 1 and 4 meV per formula unit. "], "the ilmenite-type phase's energy over the perovskite one's, in meV per formula unit": {"r²SCAN+rVV10": 1104.3, "PBEsol": 953.4, "LDA": 1059.2, "methods_agree_on_the_sign": "yes"}, "the 4H hexagonal phase's energy over the perovskite one's, in meV per formula unit": {"r²SCAN+rVV10": 542.5, "PBEsol": 506.1, "LDA": 559.0, "HSE06": 518.6, "methods_agree_on_the_sign": "yes"}, "each_phase_in_r²SCAN+rVV10": {"perovskite": {"space_group": "Pnma", "a_b_c_A": [3.864, 3.864, 3.855], "volume_per_formula_unit_A3": 57.56, "mean_bond_A_and_coordination": {"Nd": [2.491, 7.6], "Ga": [1.981, 6.0]}, "framework's_bonds": {"ideal": 24, "lost": 0, "new": 0}, "largest_shift_from_an_ideal_site_A": 0.45, "HSE06_gap_eV": 5.69}, "ilmenite-type": {"space_group": "R-3", "a_b_c_A": [5.429, 5.429, 14.902], "volume_per_formula_unit_A3": 63.41, "mean_bond_A_and_coordination": {"Nd": [2.358, 5.5], "Ga": [2.02, 5.9]}, "framework's_bonds": {"ideal": 12, "lost": 0, "new": 0}, "largest_shift_from_an_ideal_site_A": 0.15, "HSE06_gap_eV": 5.37}, "4H hexagonal": {"space_group": "P31c", "a_b_c_A": [5.493, 5.493, 9.167], "volume_per_formula_unit_A3": 59.89, "mean_bond_A_and_coordination": {"Nd": [2.46, 6.3], "Ga": [1.97, 5.9]}, "framework's_bonds": {"ideal": 24, "lost": 0, "new": 0}, "largest_shift_from_an_ideal_site_A": 0.47, "HSE06_gap_eV": 5.77}}, "run_times": ["a search with the learned potential PET-MAD, 3 runs (10 to 20 atoms): 32 to 82 s each on 16 vCPUs (AMD EPYC).", "PBEsol relaxation in VASP, 6 runs (10 to 20 atoms): 26 to 173 s each on 16 vCPUs (AMD EPYC, Intel Xeon).", "PBEsol forces on displaced atoms in VASP, 2 runs (20 atoms): 316 to 474 s each on 16 vCPUs (AMD EPYC, Intel Xeon).", "r²SCAN+rVV10 relaxation in VASP, 4 runs (10 to 20 atoms): 358 to 1,224 s each on 16 vCPUs (AMD EPYC, Intel Xeon).", "PBEsol permittivity and Born charges by perturbation theory in VASP, 2 runs (20 atoms): 432 to 726 s each on 16 vCPUs (AMD EPYC, Intel Xeon).", "r²SCAN+rVV10 forces on displaced atoms in VASP, 2 runs (20 atoms): 578 to 995 s each on 16 vCPUs (AMD EPYC).", "r²SCAN+rVV10 forces on a crystal that slides across the grid in VASP (20 atoms): 625 s on 16 vCPUs (Intel Xeon).", "r²SCAN+rVV10 relaxation under constant forces in VASP (20 atoms): 619 s on 16 vCPUs (Intel Xeon).", "r²SCAN+rVV10 levels on a fine mesh in VASP (20 atoms): 292 s on 16 vCPUs (AMD EPYC).", "PBEsol relaxation under constant forces in VASP (20 atoms): 103 s on 16 vCPUs (Intel Xeon).", "PBEsol levels on a fine mesh in VASP, 4 runs (10 to 20 atoms): 70 to 218 s each on 16 vCPUs (AMD EPYC, Intel Xeon).", "LDA relaxation in VASP, 3 runs (10 to 20 atoms): 64 to 208 s each on 16 vCPUs (AMD EPYC).", "LDA forces on displaced atoms in VASP (20 atoms): 379 s on 16 vCPUs (AMD EPYC).", "LDA permittivity and Born charges by perturbation theory in VASP (20 atoms): 479 s on 16 vCPUs (AMD EPYC).", "LDA relaxation under constant forces in VASP (20 atoms): 150 s on 16 vCPUs (AMD EPYC).", "LDA levels on a fine mesh in VASP (20 atoms): 134 s on 16 vCPUs (AMD EPYC).", "HSE06 single point in VASP, 3 runs (10 to 20 atoms): 262 to 455 s each on 32 vCPUs (AMD EPYC).", "dielectric-dependent hybrid single point in VASP (20 atoms): 330 s on 32 vCPUs (AMD EPYC)."]}